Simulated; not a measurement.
{"material": "Cmcm MgTi₂O₅(110) on Pnna GeAsSe(001)", "family": "junctions of semiconductors and insulators", "design": {"substrate": "GeAsSe", "film": "MgTi2O5", "fit": 1}, "method": "One abrupt interface between two stoichiometric slabs in vacuum, at 0 K, with the film strained to the substrate. Indices are on the axes of each space group's standard setting. Each crystal was relaxed beforehand in r²SCAN+rVV10 in VASP. The learned potential PET-MAD ranked its faces and endings, and with D3 chose the arrangement, and but for magnetic metals and some other magnets set the film's thinning and inner displacements and each slab's far face, which DFT holds as they are. r²SCAN+rVV10 in our DFT code (PAW, 480 eV, dipole correction) relaxed up to 6 Å on each side of the interface, and the same atoms of each slab alone, for up to three pairs of endings. The values are those of the pair with the highest work of separation less the cost of its two cuts, which is the potential's less what the bare slabs gain in DFT. Band edges are those of the unstrained bulk crystals in HSE06, plus any spin–orbit shift from r²SCAN in VASP, lined up by the atoms' potentials in each slab's middle, and followed to the interface along any field there.", "check_against_measurements": {"summary": "The valence offsets were compared with published measurements on 103 pairs, whatever face was measured, and the conduction offsets on 40, many of them derived from measured gaps. They were 0.91 and 0.93 eV off (root mean square). Half of the valence offsets were within 0.38 eV, but 19 missed by over 1 eV, and the worst by 3.9 eV. Sorted afterwards, those with a face that is said to be made neutral by a partly filled plane, or with a warning of a field, did no better than predicting no change, and those with a gap of over 6 eV were about 1.2 eV off. The work and the dipole are unchecked. About a fifth of the library was added after this comparison: most of its magnets, ordered alloys and semimetals, every crystal of over 24 atoms, and those with Pr, Nd or a noble gas.", "properties": {"valence offset": {"bar": "missed, with a mean error in a change of 0.92 eV, against a bar of 0.35 and 1.76 for predicting no change", "least_change_taken_as_resolved": "0.95 eV"}, "conduction offset": {"bar": "missed, with a mean error in a change of 0.70 eV, against a bar of 0.35 and 1.42 for predicting no change", "least_change_taken_as_resolved": "0.95 eV"}}}, "known_limit": "Our DFT code often warns that a k-mesh, which is shifted off Γ, lacks the crystal's symmetry. For 107 bulk crystals with that warning, the HSE06 gaps were within 0.1 eV of VASP's. Its effect on the slabs is untested.", "warnings": ["Nothing tests how far the two crystals would react in time, or whether this interface could be grown. Other faces, endings or oxygen contents can give very different values."], "substrate": {"formula": "GeAsSe", "space_group": "Pnna", "lattice_lengths_A": [5.091, 10.189, 11.843], "face": "(001)", "cells_in_the_ending": 1, "outer_planes_before_relaxing": "As₂Se₂, Ge₃ at 1.6 Å, Ge at 1.8 Å", "on_the_relaxed_bare_face": "each element's outermost atom lies at a depth of 0.0 Å for Se, 0.3 Å for As and 1.5 Å for Ge", "hse06_gap_eV": 2.28, "r2scan_rvv10_gap_without_spin_orbit_coupling_eV": 1.83, "spin_orbit_coupling_included": true, "bare_ionisation_energy_eV": 6.04, "bare_electron_affinity_eV": 3.76}, "film": {"formula": "MgTi2O5", "space_group": "Cmcm", "lattice_lengths_A": [3.732, 9.705, 9.969], "face": "(110)", "cells_in_the_ending": 1, "outer_planes_before_relaxing": "O₂, MgTi₂O at 0.5 Å, O₂ at 0.9 Å, O₂ at 1.3 Å", "on_the_relaxed_bare_face": "each element's outermost atom lies at a depth of 0.0 Å for O, 0.4 Å for Mg and 0.7 Å for Ti", "note": "The lattice lengths are the unstrained crystal's, and the bare levels the strained film's.", "hse06_gap_eV": 4.45, "r2scan_rvv10_gap_without_spin_orbit_coupling_eV": 3.23, "spin_orbit_coupling_included": false, "bare_ionisation_energy_eV": 7.65, "bare_electron_affinity_eV": 3.2}, "fit": "1 cell of MgTi₂O₅(110) on 1 of GeAsSe(001), with [1-10] along [100], in 51.9 Å² and 144 atoms; the film is strained by +2.2% and −2.1% in the plane and +0.5% along its normal", "values": {"valence_offset_eV": -1.43, "conduction_offset_eV": 0.74, "work_of_separation_J_per_m2": 0.38, "shortest_distance_across_A": 2.89, "interface_dipole_eV": 0.18, "alignment": "straddling (type I), with the lower conduction edge in GeAsSe and the higher valence edge in GeAsSe"}, "standard_errors": {}, "definitions": {"valence_offset_eV": "The film's valence edge less the substrate's.", "conduction_offset_eV": "The film's conduction edge less the substrate's.", "work_of_separation_J_per_m2": "The energy to part the interface into two relaxed slabs, with the film still strained.", "shortest_distance_across_A": "The shortest distance between an atom of the substrate and one of the film.", "interface_dipole_eV": "How far joining raises the film's levels against the substrate's, from where a common vacuum level puts them."}, "search": ["the learned potential PET-MAD, with D3's dispersion, relaxed 32 placings, and has a work of separation of 0.39 J/m² for this one", "GeAsSe ends, before relaxing and in one cell of its face, in As₂Se₂, Ge₃ at 1.6 Å, Ge at 1.8 Å", "MgTi₂O₅ ends, before relaxing and in one cell of its face, in O₂, MgTi₂O at 0.5 Å, O₂ at 0.9 Å, O₂ at 1.3 Å"], "other_endings": [], "bonding": "shortest distance across 2.89 Å (O–Se, the film's atom first); contacts within 1.17 times their covalent radii and 0.7 Å of both atoms' shortest: Ti–Se 1.9 per nm² at 3.04 Å, Ti–As 1.9 per nm² at 3.12 Å", "structure": {"cell_A": [[5.091, 0.0, 0.0], [0.0, 10.189, 0.0], [0.0, 0.0, 56.0]], "symbols": "Se Se As As Ge Ge Ge Ge As As Se Se Se Se As As Ge Ge Ge Ge As As Se Se Se Se As As Ge Ge Ge Ge As As Se Se Se Se As As Ge Ge Ge Ge As As Se Se O O O Mg Ti Ti O O O O Ti Ti Mg O O O O O O Mg Ti Ti O O O O Ti Ti Mg O O O O O O Mg Ti Ti O O O O Ti Ti Mg O O O O O O Mg Ti Ti O O O O Ti Ti Mg O O O O O O Mg Ti Ti O O O O Ti Ti Mg O O O O O O Mg Ti Ti O O O O Ti Ti Mg O O O", "substrate_atoms": 48, "positions_from_the_learned_potential_A": [[4.74, 1.58, 6.55], [2.9, 8.61, 6.55], [0.4, 5.96, 6.82], [2.15, 4.23, 6.82], [3.82, 10.19, 8.03], [1.52, 7.64, 8.22], [1.03, 2.56, 8.22], [3.82, 5.1, 8.43], [0.41, 9.31, 9.63], [2.15, 0.88, 9.62], [4.72, 3.49, 9.9], [2.92, 6.7, 9.9], [0.36, 6.69, 12.52], [2.18, 3.5, 12.52], [4.69, 0.87, 12.76], [2.95, 9.32, 12.76], [1.27, 5.09, 14.01], [3.6, 2.55, 14.19], [4.04, 7.64, 14.19], [1.27, 0.0, 14.36], [4.69, 4.22, 15.61], [2.95, 5.97, 15.61], [0.36, 8.6, 15.85], [2.18, 1.59, 15.85], [4.73, 1.59, 18.45], [2.91, 8.6, 18.45], [0.4, 5.97, 18.68], [2.15, 4.22, 18.68], [3.82, 0.0, 19.93], [1.5, 7.64, 20.11], [1.05, 2.55, 20.11], [3.82, 5.09, 20.28], [0.4, 9.32, 21.53], [2.15, 0.87, 21.53], [4.73, 3.5, 21.77], [2.91, 6.69, 21.77], [0.33, 6.7, 24.41], [2.21, 3.5, 24.3], [4.65, 0.8, 24.69], [2.89, 9.26, 24.76], [1.24, 5.03, 25.8], [3.56, 2.55, 26.02], [4.04, 7.58, 26.15], [1.21, 10.16, 26.32], [4.73, 4.14, 27.45], [2.92, 5.82, 27.43], [0.39, 8.52, 27.8], [2.0, 1.77, 27.66], [0.59, 1.76, 49.45], [0.59, 5.73, 49.45], [1.41, 8.84, 49.21], [1.52, 3.74, 49.04], [1.93, 7.01, 48.79], [1.92, 0.48, 48.79], [2.89, 2.33, 48.77], [2.89, 5.15, 48.77], [3.65, 0.08, 48.27], [3.65, 7.41, 48.27], [4.45, 5.62, 48.04], [4.45, 1.87, 48.05], [4.89, 8.84, 47.71], [0.07, 3.74, 47.67], [0.98, 0.49, 47.27], [0.98, 7.0, 47.26], [4.21, 1.81, 46.03], [4.21, 5.68, 46.02], [5.04, 8.84, 45.67], [0.16, 3.74, 45.64], [0.7, 6.97, 45.34], [0.7, 0.51, 45.34], [1.48, 2.33, 45.09], [1.48, 5.15, 45.08], [2.31, 0.06, 44.7], [2.31, 7.42, 44.69], [3.09, 5.6, 44.44], [3.09, 1.88, 44.44], [3.63, 8.84, 44.23], [3.83, 3.74, 44.16], [4.69, 0.56, 43.82], [4.69, 6.92, 43.83], [2.89, 1.82, 42.52], [2.9, 5.66, 42.52], [3.75, 8.84, 42.19], [3.96, 3.74, 42.11], [4.49, 6.98, 41.9], [4.49, 0.5, 41.9], [0.16, 2.32, 41.59], [0.16, 5.16, 41.59], [1.02, 0.07, 41.25], [1.02, 7.42, 41.25], [1.78, 5.6, 40.94], [1.78, 1.88, 40.95], [2.32, 8.84, 40.73], [2.52, 3.74, 40.66], [3.38, 0.56, 40.33], [3.38, 6.92, 40.33], [1.58, 1.82, 39.02], [1.58, 5.66, 39.02], [2.44, 8.84, 38.69], [2.64, 3.74, 38.61], [3.18, 6.98, 38.4], [3.18, 0.5, 38.4], [3.94, 2.32, 38.09], [3.94, 5.16, 38.09], [4.8, 0.07, 37.75], [4.8, 7.42, 37.75], [0.47, 5.6, 37.44], [0.47, 1.88, 37.45], [1.0, 8.84, 37.23], [1.21, 3.74, 37.16], [2.07, 0.56, 36.83], [2.07, 6.92, 36.83], [0.27, 1.82, 35.52], [0.27, 5.66, 35.52], [1.13, 8.84, 35.19], [1.33, 3.74, 35.12], [1.86, 6.99, 34.87], [1.85, 0.49, 34.87], [2.64, 2.33, 34.63], [2.65, 5.15, 34.63], [3.47, 0.06, 34.24], [3.47, 7.42, 34.23], [4.25, 5.6, 33.99], [4.25, 1.88, 33.99], [4.79, 8.84, 33.7], [5.01, 3.75, 33.67], [0.74, 0.57, 33.32], [0.75, 6.91, 33.31], [3.99, 1.9, 32.07], [4.0, 5.6, 32.06], [4.9, 8.83, 31.67], [0.07, 3.74, 31.63], [0.53, 6.97, 31.31], [0.52, 0.53, 31.31], [1.32, 2.31, 31.09], [1.32, 5.17, 31.06], [2.1, 0.05, 30.59], [2.11, 7.43, 30.59], [3.02, 5.58, 30.52], [3.03, 1.9, 30.53], [3.48, 8.85, 30.27], [3.56, 3.74, 30.16], [4.41, 0.65, 29.9], [4.42, 6.85, 29.89]], "relaxed_positions_A": [[4.74, 1.58, 6.55], [2.9, 8.61, 6.55], [0.4, 5.96, 6.82], [2.15, 4.23, 6.82], [3.82, 10.19, 8.03], [1.52, 7.64, 8.22], [1.03, 2.56, 8.22], [3.82, 5.1, 8.43], [0.41, 9.31, 9.63], [2.15, 0.88, 9.62], [4.72, 3.49, 9.9], [2.92, 6.7, 9.9], [0.36, 6.69, 12.52], [2.18, 3.5, 12.52], [4.69, 0.87, 12.76], [2.95, 9.32, 12.76], [1.27, 5.09, 14.01], [3.6, 2.55, 14.19], [4.04, 7.64, 14.19], [1.27, 0.0, 14.36], [4.69, 4.22, 15.61], [2.95, 5.97, 15.61], [0.36, 8.6, 15.85], [2.18, 1.59, 15.85], [4.73, 1.59, 18.45], [2.91, 8.6, 18.45], [0.4, 5.97, 18.68], [2.15, 4.22, 18.68], [3.82, 0.0, 19.93], [1.5, 7.64, 20.11], [1.05, 2.55, 20.11], [3.82, 5.09, 20.28], [0.4, 9.32, 21.53], [2.15, 0.87, 21.53], [4.73, 3.5, 21.77], [2.91, 6.69, 21.77], [0.33, 6.72, 24.4], [2.21, 3.48, 24.3], [4.65, 0.81, 24.69], [2.9, 9.28, 24.75], [1.25, 5.05, 25.78], [3.57, 2.56, 26.02], [4.05, 7.6, 26.13], [1.21, 10.17, 26.33], [4.73, 4.18, 27.44], [2.92, 5.85, 27.42], [0.39, 8.52, 27.8], [2.02, 1.77, 27.66], [0.59, 1.75, 49.46], [0.59, 5.73, 49.46], [1.41, 8.84, 49.21], [1.52, 3.74, 49.05], [1.92, 7.01, 48.8], [1.92, 0.48, 48.8], [2.89, 2.33, 48.78], [2.89, 5.15, 48.78], [3.65, 0.08, 48.27], [3.65, 7.4, 48.27], [4.45, 5.61, 48.05], [4.45, 1.87, 48.05], [4.88, 8.84, 47.72], [0.07, 3.74, 47.67], [0.97, 0.49, 47.27], [0.98, 7.0, 47.27], [4.21, 1.8, 46.03], [4.21, 5.68, 46.03], [5.04, 8.84, 45.67], [0.15, 3.74, 45.65], [0.7, 6.97, 45.35], [0.7, 0.51, 45.35], [1.48, 2.33, 45.09], [1.48, 5.15, 45.09], [2.31, 0.06, 44.7], [2.31, 7.42, 44.7], [3.09, 5.6, 44.44], [3.09, 1.88, 44.45], [3.62, 8.83, 44.23], [3.83, 3.74, 44.16], [4.69, 0.56, 43.83], [4.69, 6.92, 43.83], [2.89, 1.82, 42.52], [2.89, 5.66, 42.52], [3.75, 8.83, 42.19], [3.95, 3.74, 42.12], [4.49, 6.98, 41.91], [4.48, 0.5, 41.91], [0.16, 2.32, 41.6], [0.16, 5.16, 41.59], [1.02, 0.07, 41.26], [1.02, 7.41, 41.26], [1.78, 5.6, 40.95], [1.78, 1.88, 40.95], [2.31, 8.83, 40.74], [2.52, 3.74, 40.66], [3.38, 0.56, 40.33], [3.38, 6.92, 40.33], [1.58, 1.82, 39.03], [1.58, 5.66, 39.02], [2.44, 8.83, 38.69], [2.64, 3.74, 38.62], [3.18, 6.98, 38.41], [3.17, 0.5, 38.41], [3.94, 2.32, 38.1], [3.94, 5.16, 38.1], [4.8, 0.07, 37.76], [4.8, 7.41, 37.76], [0.47, 5.6, 37.45], [0.47, 1.88, 37.45], [1.0, 8.83, 37.24], [1.2, 3.74, 37.16], [2.07, 0.56, 36.83], [2.06, 6.92, 36.83], [0.27, 1.82, 35.53], [0.27, 5.66, 35.52], [1.12, 8.83, 35.19], [1.33, 3.74, 35.12], [1.85, 6.99, 34.88], [1.85, 0.49, 34.88], [2.64, 2.33, 34.64], [2.65, 5.15, 34.64], [3.46, 0.05, 34.23], [3.47, 7.43, 34.23], [4.25, 5.6, 34.0], [4.25, 1.88, 34.0], [4.79, 8.84, 33.7], [5.0, 3.74, 33.68], [0.74, 0.57, 33.32], [0.75, 6.91, 33.31], [3.99, 1.91, 32.07], [3.99, 5.58, 32.06], [4.91, 8.83, 31.68], [0.06, 3.74, 31.64], [0.53, 6.97, 31.32], [0.53, 0.53, 31.31], [1.32, 2.31, 31.09], [1.32, 5.17, 31.08], [2.1, 0.05, 30.58], [2.11, 7.43, 30.59], [3.02, 5.58, 30.53], [3.03, 1.9, 30.53], [3.48, 8.85, 30.28], [3.56, 3.74, 30.14], [4.41, 0.64, 29.9], [4.42, 6.84, 29.89]], "largest_force_eV_per_A": 0.075}, "run_times": ["structure search with the learned potential PET-MAD and D3 (144 atoms): 416 s on 16 vCPUs (AMD EPYC).", "r²SCAN+rVV10 potentials and edges of a bulk crystal in our DFT code, 2 runs (16 to 24 atoms): 15 to 32 s each on 16 vCPUs (Intel Xeon).", "HSE06 band edges of a bulk crystal in our DFT code (24 atoms): 33 s on 60 vCPUs (Intel Xeon).", "HSE06 band edges of a bulk crystal in our DFT code (16 atoms): 21 s on 16 vCPUs (Intel Xeon).", "r²SCAN+rVV10 relaxation of a slab in our DFT code, 3 runs (48 to 144 atoms): 55 to 224 s each on 16 vCPUs (AMD EPYC).", "r²SCAN+rVV10 single point of a slab in our DFT code, 3 runs (48 to 144 atoms): 21 to 151 s each on 16 vCPUs (AMD EPYC)."]}